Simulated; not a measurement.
{"series": "Al clusters on bare rutile TiO₂(110)", "what_changes": "the number of atoms", "about": "These values are gathered from the members' own records, and the series may have further members that aren't given here. A pair of members is compared in the methods that have both. The methods disagree on it if two put it in opposite orders, each by more than any stated margin, and it's otherwise too close to tell if one is within that margin. Signs are counted likewise. A percentage is null where the mean size is within the margin. Agreement between methods doesn't show that they're right.", "quantities": [{"quantity": "binding of the last atom, against a lone adatom, in eV", "methods_and_checks": ["Slab DFT in our DFT code, on the lowest flat and heaped clusters that a search with learned potentials and DFT found. Each semilocal method relaxed those, and any hybrid's or VASP's values are single points. A positive binding is a gain. One that breaks or much stretches a bond of the slab counts as reacted, and is used only where no other was found, or where most clusters react. A cluster is heaped if an atom sits on top of others, or stands over 1.2 Å above one and clearly further from the slab, so an upright one counts. Any other is called flat, and can be tilted, puckered or even three-dimensional. Either may be a saddle. This method missed our own marks against measurements. In r²SCAN+rVV10, dimers' binding on metals had a median error of 47% (0.09 eV; always guessing the measured median gives 34%), too strong in 6 of 14, with the right sign in 10 of 11 changes over 0.1 eV. Lone atoms' binding, nearly all on metals, had a median error of 26% (0.53 eV; always guessing the measured median gives 15%), too strong in 21 of 26, with the right sign in 48 of 62 changes over 0.1 eV. Whether the flat cluster of six is the lower gave the observed wetting in 50 of 59 pairs, and wrongly said 'wets' in 9 and 'does not wet' in 0, while guessing that metals alone are wetted gets 50. No nitride, silica or passivated face was among these. The search can miss a form's lowest cluster, and the slab, its mesh or a sheet's cell can be too small. A search of twice the effort from another seed, on 25 random pairs whose surface mostly stays intact, ended over 0.1 eV lower for 8 of 129 structures and as much higher for 1 (by at most 1.2 eV, or 11% of that one's binding against free atoms). It found 6 forms that the first hadn't, and missed 3. With a denser mesh (and a metal one layer thicker) or a wider sheet, the binding per atom of 12 clusters of four against free atoms moved by at most 0.09 eV (2%). Heaped less flat moved by at most 0.11 eV (10% of its mean size), but for one case whose new search missed the lowest heap, by 2.0 eV."], "members": [{"member": "2 atoms", "note": "The cluster that the energies use lies wholly beneath the slab's top layer, so they say nothing of how the metal binds to this surface or wets it. Its own record lists doubts.", "r²SCAN+rVV10": -0.08, "PBEsol": -0.32, "rev-vdW-DF2": -0.28, "HSE06+D3(BJ)": 0.83}, {"member": "3 atoms", "note": "The cluster that the energies use lies wholly beneath the slab's top layer, so they say nothing of how the metal binds to this surface or wets it. Its own record lists doubts.", "r²SCAN+rVV10": -0.72, "PBEsol": -1.0, "rev-vdW-DF2": -0.84}, {"member": "4 atoms", "note": "The cluster that the energies use lies wholly beneath the slab's top layer, so they say nothing of how the metal binds to this surface or wets it. Its own record lists doubts.", "r²SCAN+rVV10": -0.63, "PBEsol": -0.93, "rev-vdW-DF2": -0.7}, {"member": "5 atoms", "note": "The cluster that the energies use lies wholly beneath the slab's top layer, so they say nothing of how the metal binds to this surface or wets it. Its own record lists doubts.", "r²SCAN+rVV10": -0.72, "PBEsol": -1.06}], "agreement": {"margin": 0.05, "all methods": {"on_each_member's_sign": {"agree": 3, "disagree": 1}, "on_each_pair's_order": {"agree": 5, "disagree": 0, "too_close_to_tell": 1}}, "PBEsol against r²SCAN+rVV10": {"on_each_member's_sign": {"agree": 4, "disagree": 0}, "on_each_pair's_order": {"agree": 5, "disagree": 0, "too_close_to_tell": 1}, "mean_difference": -0.29, "mean_absolute_difference_as_percent_of_the_mean_size": 54.0, "mean_absolute_difference_in_changes_between_members_as_percent_of_their_mean_size": 15.9}, "rev-vdW-DF2 against r²SCAN+rVV10": {"on_each_member's_sign": {"agree": 3, "disagree": 0}, "on_each_pair's_order": {"agree": 3, "disagree": 0}, "mean_difference": -0.13, "mean_absolute_difference_as_percent_of_the_mean_size": 27.3, "mean_absolute_difference_in_changes_between_members_as_percent_of_their_mean_size": 20.3}}}, {"quantity": "energy per atom over the bulk metal, in eV", "methods_and_checks": ["Slab DFT in our DFT code, on the lowest flat and heaped clusters that a search with learned potentials and DFT found. Each semilocal method relaxed those, and any hybrid's or VASP's values are single points. A positive binding is a gain. One that breaks or much stretches a bond of the slab counts as reacted, and is used only where no other was found, or where most clusters react. A cluster is heaped if an atom sits on top of others, or stands over 1.2 Å above one and clearly further from the slab, so an upright one counts. Any other is called flat, and can be tilted, puckered or even three-dimensional. Either may be a saddle. This method missed our own marks against measurements. In r²SCAN+rVV10, dimers' binding on metals had a median error of 47% (0.09 eV; always guessing the measured median gives 34%), too strong in 6 of 14, with the right sign in 10 of 11 changes over 0.1 eV. Lone atoms' binding, nearly all on metals, had a median error of 26% (0.53 eV; always guessing the measured median gives 15%), too strong in 21 of 26, with the right sign in 48 of 62 changes over 0.1 eV. Whether the flat cluster of six is the lower gave the observed wetting in 50 of 59 pairs, and wrongly said 'wets' in 9 and 'does not wet' in 0, while guessing that metals alone are wetted gets 50. No nitride, silica or passivated face was among these. The search can miss a form's lowest cluster, and the slab, its mesh or a sheet's cell can be too small. A search of twice the effort from another seed, on 25 random pairs whose surface mostly stays intact, ended over 0.1 eV lower for 8 of 129 structures and as much higher for 1 (by at most 1.2 eV, or 11% of that one's binding against free atoms). It found 6 forms that the first hadn't, and missed 3. With a denser mesh (and a metal one layer thicker) or a wider sheet, the binding per atom of 12 clusters of four against free atoms moved by at most 0.09 eV (2%). Heaped less flat moved by at most 0.11 eV (10% of its mean size), but for one case whose new search missed the lowest heap, by 2.0 eV."], "members": [{"member": "2 atoms", "note": "The cluster that the energies use lies wholly beneath the slab's top layer, so they say nothing of how the metal binds to this surface or wets it. Its own record lists doubts.", "r²SCAN+rVV10": -1.26, "PBEsol": -1.23, "rev-vdW-DF2": -1.18}, {"member": "3 atoms", "note": "The cluster that the energies use lies wholly beneath the slab's top layer, so they say nothing of how the metal binds to this surface or wets it. Its own record lists doubts.", "r²SCAN+rVV10": -1.03, "PBEsol": -0.95, "rev-vdW-DF2": -0.94}, {"member": "4 atoms", "note": "The cluster that the energies use lies wholly beneath the slab's top layer, so they say nothing of how the metal binds to this surface or wets it. Its own record lists doubts.", "r²SCAN+rVV10": -0.94, "PBEsol": -0.83, "rev-vdW-DF2": -0.86}, {"member": "5 atoms", "note": "The cluster that the energies use lies wholly beneath the slab's top layer, so they say nothing of how the metal binds to this surface or wets it. Its own record lists doubts.", "r²SCAN+rVV10": -0.87, "PBEsol": -0.73}], "agreement": {"margin": 0.04, "all methods": {"on_each_member's_sign": {"agree": 4, "disagree": 0}, "on_each_pair's_order": {"agree": 6, "disagree": 0}}, "PBEsol against r²SCAN+rVV10": {"on_each_member's_sign": {"agree": 4, "disagree": 0}, "on_each_pair's_order": {"agree": 6, "disagree": 0}, "mean_difference": 0.09, "mean_absolute_difference_as_percent_of_the_mean_size": 8.8, "mean_absolute_difference_in_changes_between_members_as_percent_of_their_mean_size": 28.6}, "rev-vdW-DF2 against r²SCAN+rVV10": {"on_each_member's_sign": {"agree": 3, "disagree": 0}, "on_each_pair's_order": {"agree": 3, "disagree": 0}, "mean_difference": 0.0833, "mean_absolute_difference_as_percent_of_the_mean_size": 7.7, "mean_absolute_difference_in_changes_between_members_as_percent_of_their_mean_size": 3.1}}}]}